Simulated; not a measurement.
{"formula": "Ac4TiO4Se4", "space_group": "C2/m", "property": "band gap", "method": {"name": "HSE06, without phonons or spin–orbit coupling, but for the values that name the coupling", "program": "dft", "known_error": "In our tests on 150 semiconductors to which it gave 1 to 4 eV, HSE06 missed the measured gap by 0.3 eV on average, and was up to about 1 eV too narrow in ionic ones."}, "notes": ["The change that spin–orbit coupling makes to the gap is from HSE06 made self-consistent with it.", "In our tests on 16 gaps under 4 eV, HSE06 with the coupling was 0.2 eV narrower than measured on average, and it can be 1 eV narrower in an ionic crystal.", "Coordinates of k are in the reciprocal axes of the conventional cell."], "structure": {"cell": {"a": 17.13, "b": 4.043, "c": 10.285, "beta": 118.02}, "sites": [["Ac", "4i", 0.2251, 0, 0.3195], ["Ac", "4i", 0.4771, 0, 0.6744], ["Ti", "2a", 0, 0, 0], ["O", "4i", 0.0483, 0, 0.2067], ["O", "4i", 0.3179, 0, 0.5916], ["Se", "4i", 0.1147, 0, 0.6269], ["Se", "4i", 0.3898, 0, 0.9807]], "relaxed_in": "r²SCAN", "starting_structure": "a guess, made by putting other elements into another crystal's structure, and relaxing or resizing it with learned potentials"}, "values": {"band_gap_eV": 1.56, "gap_type": "indirect, but nearly direct", "valence_top_at": "zone-boundary point k = (1, 0, 0)", "conduction_bottom_at": "zone-boundary point k = (0, 0, 0.5)", "least_direct_gap_eV": 1.57, "least_direct_gap_at": "zone-boundary point k = (1, 0, 0)", "band_gap_with_spin_orbit_eV": 1.47, "gap_type_with_spin_orbit": "direct, or nearly so", "least_direct_gap_with_spin_orbit_eV": 1.47}, "ground_state": {"method": "r²SCAN", "program": "dft", "energy_above_hull_meV_per_atom": 41, "band_gap_eV": 0.89, "band_gap_with_spin_orbit_eV": 0.8, "magnetic_order": "none"}, "run_times": {"this_property": ["HSE06 single point with band energies, 2 runs (13 atoms): 16 s (16 k-points, bands at 1 k-point) and 58 s (60 k-points, bands at 4 k-points) on 32 vCPUs (Intel Xeon).", "HSE06+SOC single point with band energies (13 atoms, 16 k-points, bands at 1 k-point): 7.5 min on 32 vCPUs (Intel Xeon).", "Together these used 4.7 vCPU-hours."]}}